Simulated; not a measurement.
{"formula": "Y2Pt4InSn3", "space_group": "P-4m2", "property": "Bader charges", "method": {"name": "r²SCAN, with Bader's analysis of the density", "program": "our DFT code", "known_error": "In our tests on over 100 crystals, our DFT code's and VASP's mean charges of an element differed by 0.01 e in the median, and by about 0.3 e at most, in perchlorates, where our DFT code's match a calculation with all the electrons."}, "notes": ["Sites are numbered by element in the order of the structure's list, and are given only where an element's atoms differ by 0.05 e or more.", "A Bader charge is not an oxidation state: in a salt it's usually smaller, and in an alloy it also counts how the atoms share the space.", "Our own script averages the atoms' charges, and gives any maximum of the density on a bond between two like atoms of a non-metal or metalloid to those atoms.", "Electrons between the atoms, as in an electride, count as an atom's unless the density has a maximum there.", "The values leave out spin–orbit coupling."], "values": {"mean_charges_e": {"Y": 1.82, "Pt": -1.4, "In": 0.53, "Sn": 0.47}, "charges_of_unlike_sites_e": {"Pt1": -1.14, "Pt2": -1.14, "Pt3": -1.66}, "mean_basin_volumes_Å3": {"Y": 17.3, "Pt": 26.0, "In": 18.7, "Sn": 19.8}}, "structure": {"cell": {"a": 4.449, "c": 10.956}, "sites": [["Y", "2g", 0, 0.5, 0.24], ["Pt", "1a", 0, 0, 0], ["Pt", "1b", 0.5, 0.5, 0], ["Pt", "2g", 0, 0.5, 0.6377], ["In", "1c", 0.5, 0.5, 0.5], ["Sn", "1d", 0, 0, 0.5], ["Sn", "2g", 0, 0.5, 0.87]], "relaxed_in": "r²SCAN", "starting_structure": "a guess, made by putting other elements into a known structure and scaling its cell"}, "ground_state": {"method": "r²SCAN", "program": "our DFT code", "energy_above_hull_meV_per_atom": 119, "magnetic_order": "none"}, "run_times": {"this_property": ["Our DFT code, r²SCAN single point with Bader charges (10 atoms, 384 k-points): 47 s on 4 vCPUs (AMD EPYC)."]}}